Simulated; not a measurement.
{"formula": "LaAg2O4", "space_group": "I4_1/a", "property": "magnetic ground state among collinear orders", "method": {"name": "r²SCAN", "program": "dft", "known_error": "On insulators without a U in our tests, it told rightly whether a magnet has a net moment or is an antiferromagnet in 124 of 135, missed measured ordered moments by 0.4 μB on average, and gave an order to 9 of 22 that really have none. Its competing phases and elements may have used any of our builds. Put on one zero, their energies agreed within 0.13 meV per atom in nine of ten, but about one magnetic run in fifty ended in another state."}, "notes": ["The moments are spins alone, and a site's is that within a sphere whose radius is about 0.4 of its atom's shortest bond."], "caution": "Some of these results are doubtful; see the notes after them.", "structure": {"origin_choice": 2, "cell": {"a": 6.103, "c": 10.373}, "sites": [["La", "4a", 0, 0.25, 0.125], ["Ag", "8d", 0, 0, 0.5], ["O", "16f", 0.1484, 0.0495, 0.3217]], "relaxed_in": "r²SCAN", "starting_structure": "a guess, made by putting other elements into a known structure and scaling its cell"}, "values": {"magnetic_order": "antiferromagnetic", "kind_of_order_is_decided_in_this_method": true, "net_moment_μB_per_formula_unit": 0.0, "site_moments_μB": {"Ag": [0.38, -0.38, 0.0], "O": [0.12, -0.12]}, "list_of_orders_from_another_structure_or_filling": [{"order": "parallel spins", "energy_meV_per_magnetic_atom": 0}, {"order": "spins opposed in half of the Ag–Ag pairs at 3.05 Å and 1/4 at 3.37 Å", "energy_meV_per_magnetic_atom": 15.2}, {"order": "the ground state's order (spins opposed in all of the Ag–Ag pairs at 3.05 Å)", "energy_meV_per_magnetic_atom": 16.2}, {"order": "spins opposed in 1/4 of the Ag–Ag pairs at 3.05 Å and 1/4 at 3.37 Å", "energy_meV_per_magnetic_atom": 18.7}]}, "ground_state": {"method": "r²SCAN", "program": "dft", "energy_above_hull_meV_per_atom": 0}, "notes_on_the_results": {"notes": ["By their coarse meshes of k-points, the list's energies can be several meV off.", "The runs in the list of orders had another structure, spin state or filling of the orbitals than the ground state, so their energies don't measure the coupling of its spins.", "Spins are opposed in all of the Ag–Ag pairs at 3.05 Å. The spins form alternating (101) layers, 2.6 Å apart.", "This is the lowest state found from nine collinear starts. The list's distances and energies, per magnetic atom, are from rougher runs with fewer k-points, on the structure to which parallel spins first relaxed. With the two compared states relaxed and with the full k-points, this state lies 7.1 meV per magnetic atom below parallel spins. The list leaves out further states, from +20 up. The atoms that count as magnetic here are half of the Ag.", "Parallel spins gain 49 meV per magnetic atom when they are relaxed from this order's own structure. The comparison of the orders is with that state, on a finer k-mesh than the other final runs', on whose own mesh it lies 7.1 meV per magnetic atom above this one.", "In its magnetic order, a distortion strains the crystal by up to 2.1% and shifts atoms by up to 0.07 Å, which is averaged out in the structure that is given. Before that averaging, half of Ag has 4 O (2 at 2.01 and 2 at 2.02 Å) and half has 4 O (2 at 2.13 and 2 at 2.14 Å).", "Without a U, the gap in r²SCAN of a compound with moments on an open d shell can be several times too narrow."]}}